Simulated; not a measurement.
{"property": "local vibrational modes of a defect", "host": "SiGe, ordered as zinc blende (the real alloy is random)", "formula": "SiGe", "defect": "a vacancy of Si paired with an interstitial H", "symbol": "v_Si–H_i", "charge": "+1", "space_group_of_the_host": "F-43m", "series": ["Local modes of an interstitial H paired with another defect, in SiGe, ordered as zinc blende (the real alloy is random)", "Local modes of v_Si–H_i in SiGe, ordered as zinc blende (the real alloy is random), by charge", "Local modes of v_Si–H_i(+1) across hosts"], "method": "Every value is calculated by DFT, and not measured, in the plane-wave PAW program VASP 6.6.1, and is in the meta-GGA r²SCAN unless it's under another method's name. The cell has 64 sites, on the lattice of r²SCAN in our DFT code, with a shifted 2×2×2 k-mesh, a cutoff of 500 eV and the PAW files Ge_d, H_GW and Si. Its charge has a uniform background, and its forces no correction for that. Each run began with a rough one in PBEsol, from neutral atoms, whose mismatch in charge can set off a BRMIX warning there. The form and spin that it starts from were the lowest at this charge in HSE06, in a search of many sites, shapes and spins in our DFT code, on an earlier build, in which this charge is stable for some Fermi levels. That leaves out states whose carrier spreads into the host's bands. Such a search misses a lower form in about 4% of cases. r²SCAN relaxed that start, and moved the light atom (H#1) by ±0.02 Å along three axes. The other force constants began as the perfect supercell's in r²SCAN, with guessed springs for new bonds. Those that a local mode needs were then calculated, by further moves along it, until at least 95% of it lay along calculated moves. That analysis is by our own code. To compare methods, r²SCAN, the screened hybrid HSE06 and the GGAs PBEsol and RPBE were each set to relax the defect in a cell of 64 sites with one k-point, and to move it there along the highest of those modes, up to three (only the highest of a degenerate set), allowing for a small change in their shape. All keep that one lattice. Each method's own would change its values. A stretch's anharmonic levels solve Schrödinger's equation on r²SCAN's curve along that mode alone. That leaves out its coupling to bends, rotation and the neighbours' own motion, which matters most for H between two atoms or in a strong hydrogen bond. There is no dispersion term, spin–orbit coupling, temperature or zero-point expansion of the lattice.", "lab_check": "For modes of H, r²SCAN passed a check against 43 measured lines, mostly stretches, in Si, Ge, III–V and II–VI compounds and oxides. Taking the anharmonic fundamental where one is given, it was 3.3% off on average and 12% at worst, and its changes between defects in one host were 15% off, with the right sign in all 61 that were over 3%. Ten of those stretches have only a harmonic value, which was 5% too high on average. With the same anharmonic shifts, HSE06 was about 4% off (mostly too high), PBEsol 6% (mostly too low) and RPBE 3%. Over both H and heavier atoms, 45 isotope shifts were 4.6% off. Most of the measured lines were read in abstracts, reviews and tables, and no mode in a gap of the host's bands was among them.", "known_error": "No larger cell was tried in this host. In silicon, a cell of this size with this k-mesh mostly gave wavenumbers up to 3% lower than one of 216 sites, and another structure for H beside Pt or Ag. Harder PAW files at 950 eV changed 115 defects' modes by 0.5% on average and 7% at most. Moving every atom changed three defects' by at most 0.2%. A mode near a band's edge can count as local in one cell and not in another, and one can be missed if it's weakly localised, above all in a gap, or if it lies mostly on a displaced neighbour. Under 1,000 cm⁻¹ HSE06's values, which come from its forces, are now and then rough. ", "definitions": "A local mode here lies outside the perfect crystal's phonon bands (over 1% above their top, or in a gap and 2.5% clear of them), and has at least 30% of its kinetic energy on the light atoms and their neighbours. The defect's other atoms may have modes of their own, which are given apart, and only where they were calculated and lie over 2% above the bands. The point group is that of the atoms within about 3 Å of the defect, to 0.05 Å. Modes that it makes degenerate are given as one, at their mean, since the cell's shape and its k-points can split them, and can lower the point group too. Wavenumbers are harmonic unless they're called anharmonic, and are for each element's commonest isotope. Whether a mode shows in infrared absorption or Raman scattering isn't calculated. A light atom's force constants and own wavenumbers are with every other atom held, along its three principal axes, and aren't lines of a spectrum. Its quartiles are those of the wavenumbers among which its kinetic energy along that axis is shared once all atoms move. Inside the host's bands these are rough, since they rest mostly on the perfect crystal's force constants, and are no sharp lines. A small v is a vacancy.", "notes": ["The perfect host's force constants were calculated with the PAW file Ge_d_GW in place of Ge_d.", "In the search this charge was stable over less than 0.15 eV of Fermi levels in HSE06 and not stable in r²SCAN, so it may not occur in equilibrium.", "In r²SCAN an empty level lies only 0.25 eV above a filled one of the same spin, which can soften its modes too much.", "A light atom's bond is 0.7% off that of the search, whose cell had 216 sites, so this cell may be too small for it."], "structure_in_r²SCAN": {"shape": "One H lies between the sites, with 1 Ge at 1.54 Å. A 4-fold site of Si is empty, 1.03 Å from the H.", "point_group": "C3v", "atoms_Å": {"H#1": "0.000 0.000 0.000", "Ge#2": "0.888 -0.887 0.888"}, "largest_force_left_eV/Å": 0.005}, "electrons_in_r²SCAN": {"net_spin_μB": 0, "least_gap_within_one_spin_at_the_k_point_eV": 0.25, "energies_of_other_net_spins_above_it_unrelaxed_with_64_sites_and_one_k_point_eV": {"2 μB": 0.81}}, "top_of_the_host's_phonon_bands_in_r²SCAN": "416 cm⁻¹, from the force constants of a perfect cell of 216 sites.", "local_modes": [{"r²SCAN_wavenumber_cm⁻¹": 1987, "degeneracy": 1, "lies": "378% above the host's phonon bands", "motion": "It mainly stretches Ge#2–H#1.", "shares_of_its_kinetic_energy": {"H#1": 0.99}, "moves_for_a_longest_of_1": {"H#1": "-0.58 0.58 -0.58"}, "changes_of_bonds_with_those_moves": {"H#1–Ge#2": 1.01}, "direction_of_H#1's_move": "0° from a ⟨111⟩ direction", "isotopes_in_r²SCAN": [{"change": "D in place of H at H#1", "wavenumber_cm⁻¹": 1414, "shift_cm⁻¹": -572.6, "ratio_of_H's_to_D's": 1.405}], "anharmonic_in_r²SCAN": {"fundamental_cm⁻¹": 1830, "change_from_the_harmonic_%": -7.9, "first_overtone_cm⁻¹": 3469, "fundamental_with_D_cm⁻¹": 1337, "ratio_of_H's_to_D's": 1.369, "change_in_Ge#2–H#1_in_Å_and_energy_in_eV": ["-0.333 1.429", "-0.166 0.268", "0.000 0.000", "0.166 0.146", "0.333 0.417", "0.499 0.650", "0.665 0.789", "0.831 0.835"]}, "by_method_with_64_sites_and_one_k_point_cm⁻¹": {"r²SCAN": 2027, "HSE06": 2039, "PBEsol": 1899, "RPBE": 1945}, "methods'_range_as_%_of_their_mean": 7.1}, {"r²SCAN_wavenumber_cm⁻¹": 542, "degeneracy": 2, "split_in_this_cell_into_cm⁻¹": [545, 539], "lies": "30% above the host's phonon bands", "motion": "H#1 moves across its bond to Ge#2: a bend, or wag.", "shares_of_its_kinetic_energy": {"H#1": 0.9}, "isotopes_in_r²SCAN": [{"change": "D in place of H at H#1", "no_value": "It then mixes with other modes, or no longer counts as local."}], "by_method_with_64_sites_and_one_k_point_cm⁻¹": {"r²SCAN": 553, "HSE06": 561, "PBEsol": 508, "RPBE": 527}, "methods'_range_as_%_of_their_mean": 9.8}], "light_atoms_in_r²SCAN": [{"atom": "H#1", "neighbours_Å": {"Ge#2": 1.538}, "principal_axes": [{"axis": "-0.58 0.58 -0.58", "force_constant_eV/Å²": 14.4, "own_wavenumber_cm⁻¹": 1974, "quartiles_cm⁻¹": [1990, 1990, 1990]}, {"axis": "0.30 0.81 0.51", "force_constant_eV/Å²": 1.04, "own_wavenumber_cm⁻¹": 529, "quartiles_cm⁻¹": [540, 540, 540]}, {"axis": "0.76 0.12 -0.64", "force_constant_eV/Å²": 1.01, "own_wavenumber_cm⁻¹": 521, "quartiles_cm⁻¹": [540, 540, 540]}], "harmonic_zero_point_energy_saved_by_D_meV": 54}], "bonds_by_method_with_64_sites_and_one_k_point_Å": {"H#1–Ge#2": {"r²SCAN": 1.537, "HSE06": 1.538, "PBEsol": 1.558, "RPBE": 1.551}}, "host_crystal": {"primitive_cell_Å": ["2.7734 -2.7734 0.0000", "-2.7734 0.0000 -2.7734", "2.7734 2.7734 0.0000"], "supercell_matrices": {"64 sites": [[2, 4, 2], [2, 0, 2], [2, 0, -2]]}}, "run_times": ["r²SCAN relaxation, force constants and local modes, in VASP, in the small cell, on a 2×2×2 k-mesh (64 atoms): 3,259 s on 32 vCPUs (Intel Xeon).", "r²SCAN relaxation and displacements, in VASP, in the small cell (64 atoms): 611 s on 16 vCPUs (AMD EPYC).", "HSE06 relaxation and displacements, in VASP, in the small cell (64 atoms): 861 s on 32 vCPUs (AMD EPYC).", "PBEsol relaxation and displacements, in VASP, in the small cell (64 atoms): 301 s on 16 vCPUs (AMD EPYC).", "RPBE relaxation and displacements, in VASP, in the small cell (64 atoms): 465 s on 16 vCPUs (AMD EPYC).", "r²SCAN single point at another spin, in VASP, in the small cell (64 atoms): 179 s on 16 vCPUs (Intel Xeon)."]}